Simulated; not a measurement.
{"property": "local vibrational modes of a defect", "host": "silicon", "formula": "Si", "defect": "an interstitial H", "symbol": "H_i", "charge": "-1", "space_group_of_the_host": "Fd-3m", "series": ["Local modes of an interstitial atom in silicon", "Local modes of H_i in silicon, by charge", "Local modes of H_i(-1) across hosts"], "method": "Every value is calculated by DFT, and not measured, in the plane-wave PAW program VASP 6.6.1, and is in the meta-GGA r²SCAN unless it's under another method's name. The cell has 216 sites, on the lattice of r²SCAN in our DFT code, with one mean-value k-point, a cutoff of 500 eV and the PAW files H_GW and Si. Its charge has a uniform background, and its forces no correction for that. Each run began with a rough one in PBEsol, from neutral atoms, whose mismatch in charge can set off a BRMIX warning there. The form and spin that it starts from were the lowest at this charge in HSE06, in a search of many sites, shapes and spins in our DFT code, on an earlier build, in which this charge is stable for some Fermi levels. That leaves out states whose carrier spreads into the host's bands. Such a search misses a lower form in about 4% of cases. r²SCAN relaxed that start, and moved the light atom (H#1) by ±0.02 Å along three axes. The other force constants began as the perfect supercell's in r²SCAN, with guessed springs for new bonds. Those that a local mode needs were then calculated, by further moves along it, until at least 95% of it lay along calculated moves. That analysis is by our own code. To compare methods, the GGAs PBEsol and RPBE were each set to relax the defect in that cell, and to move it there along the highest of those modes, up to three (only the highest of a degenerate set), allowing for a small change in their shape. All keep that one lattice. Each method's own would change its values. A stretch's anharmonic levels solve Schrödinger's equation on r²SCAN's curve along that mode alone. That leaves out its coupling to bends, rotation and the neighbours' own motion, which matters most for H between two atoms or in a strong hydrogen bond. There is no dispersion term, spin–orbit coupling, temperature or zero-point expansion of the lattice.", "lab_check": "For modes of H, r²SCAN passed a check against 43 measured lines, mostly stretches, in Si, Ge, III–V and II–VI compounds and oxides. Taking the anharmonic fundamental where one is given, it was 3.3% off on average and 12% at worst, and its changes between defects in one host were 15% off, with the right sign in all 61 that were over 3%. Ten of those stretches have only a harmonic value, which was 5% too high on average. With the same anharmonic shifts, HSE06 was about 4% off (mostly too high), PBEsol 6% (mostly too low) and RPBE 3%. Over both H and heavier atoms, 45 isotope shifts were 4.6% off. Most of the measured lines were read in abstracts, reviews and tables, and no mode in a gap of the host's bands was among them.", "known_error": "In four defects in silicon, a 2×2×2 k-mesh changed the local modes in this cell by at most 1.3%. But it changed the two of H beside Pt by 6% and 25%, and H beside Ag didn't converge on it, so a defect with a deep level and a soft bond can be much further off. Harder PAW files at 950 eV changed 115 defects' modes by 0.5% on average and 7% at most. Moving every atom changed three defects' by at most 0.2%. A mode near a band's edge can count as local in one cell and not in another, and one can be missed if it's weakly localised, above all in a gap, or if it lies mostly on a displaced neighbour. Under 1,000 cm⁻¹ HSE06's values, which come from its forces, are now and then rough. ", "definitions": "A local mode here lies outside the perfect crystal's phonon bands (over 1% above their top, or in a gap and 2.5% clear of them), and has at least 30% of its kinetic energy on the light atoms and their neighbours. The defect's other atoms may have modes of their own, which are given apart, and only where they were calculated and lie over 2% above the bands. The point group is that of the atoms within about 3 Å of the defect, to 0.05 Å. Modes that it makes degenerate are given as one, at their mean, since the cell's shape and its k-points can split them, and can lower the point group too. Wavenumbers are harmonic unless they're called anharmonic, and are for each element's commonest isotope. Whether a mode shows in infrared absorption or Raman scattering isn't calculated. A light atom's force constants and own wavenumbers are with every other atom held, along its three principal axes, and aren't lines of a spectrum. Its quartiles are those of the wavenumbers among which its kinetic energy along that axis is shared once all atoms move. Inside the host's bands these are rough, since they rest mostly on the perfect crystal's force constants, and are no sharp lines. A small v is a vacancy.", "notes": ["In a cell of 64 sites with one k-point the highest compared wavenumber moved by +7%, so the methods aren't compared there, and HSE06 wasn't run.", "Its values may then still depend on the cell's size and the k-points."], "structure_in_r²SCAN": {"shape": "One H lies between the sites, with 1 Si at 1.68 Å.", "point_group": "C3v", "atoms_Å": {"H#1": "0.000 0.000 0.000", "Si#2": "0.973 0.973 -0.972"}, "largest_force_left_eV/Å": 0.003}, "electrons_in_r²SCAN": {"net_spin_μB": 0, "least_gap_within_one_spin_at_the_k_point_eV": 0.9, "energies_of_other_net_spins_above_it_unrelaxed_eV": {"2 μB": 0.92}}, "top_of_the_host's_phonon_bands_in_r²SCAN": "519 cm⁻¹, from the force constants of a perfect cell of 216 sites.", "local_modes": [{"r²SCAN_wavenumber_cm⁻¹": 1109, "degeneracy": 1, "lies": "114% above the host's phonon bands", "motion": "It mainly stretches Si#2–H#1.", "shares_of_its_kinetic_energy": {"H#1": 0.98}, "moves_for_a_longest_of_1": {"H#1": "-0.58 -0.58 0.58"}, "changes_of_bonds_with_those_moves": {"H#1–Si#2": 1.02}, "direction_of_H#1's_move": "0° from a ⟨111⟩ direction", "isotopes_in_r²SCAN": [{"change": "D in place of H at H#1", "wavenumber_cm⁻¹": 794, "shift_cm⁻¹": -315.5, "ratio_of_H's_to_D's": 1.398}], "anharmonic_in_r²SCAN": {"fundamental_cm⁻¹": "not given, as the stretch pulls on the neighbours too hard for one coordinate to describe it, which makes its harmonic value rough too", "change_in_Si#2–H#1_in_Å_and_energy_in_eV": ["-0.447 1.253", "-0.223 0.185", "0.000 0.000", "0.223 0.071", "0.447 0.192", "0.670 0.316", "0.894 0.436", "1.117 0.540"]}, "by_method_cm⁻¹": {"r²SCAN": 1109, "PBEsol": 927, "RPBE": 987}, "methods'_range_as_%_of_their_mean": 18.0}, {"r²SCAN_wavenumber_cm⁻¹": 752, "degeneracy": 2, "split_in_this_cell_into_cm⁻¹": [752, 751], "lies": "45% above the host's phonon bands", "motion": "H#1 moves across its bond to Si#2: a bend, or wag.", "shares_of_its_kinetic_energy": {"H#1": 0.97}, "isotopes_in_r²SCAN": [{"change": "D in place of H at H#1", "wavenumber_cm⁻¹": 546, "shift_cm⁻¹": -205.8, "ratio_of_H's_to_D's": 1.377}], "by_method_cm⁻¹": {"r²SCAN": 752, "PBEsol": 684, "RPBE": 726}, "methods'_range_as_%_of_their_mean": 9.4}], "light_atoms_in_r²SCAN": [{"atom": "H#1", "neighbours_Å": {"Si#2": 1.685}, "principal_axes": [{"axis": "-0.58 -0.58 0.58", "force_constant_eV/Å²": 4.47, "own_wavenumber_cm⁻¹": 1099, "quartiles_cm⁻¹": [1110, 1110, 1110]}, {"axis": "-0.79 0.23 -0.56", "force_constant_eV/Å²": 2.04, "own_wavenumber_cm⁻¹": 742, "quartiles_cm⁻¹": [750, 750, 750]}, {"axis": "-0.19 0.78 0.59", "force_constant_eV/Å²": 2.04, "own_wavenumber_cm⁻¹": 742, "quartiles_cm⁻¹": [750, 750, 750]}], "harmonic_zero_point_energy_saved_by_D_meV": 46}], "bonds_by_method_Å": {"H#1–Si#2": {"r²SCAN": 1.685, "PBEsol": 1.758, "RPBE": 1.727}}, "host_crystal": {"primitive_cell_Å": ["0.0000 2.7221 -2.7221", "-2.7221 -2.7221 0.0000", "0.0000 2.7221 2.7221"], "supercell_matrices": {"216 sites": [[-3, -6, -3], [-3, 0, 3], [-3, 0, -3]]}}, "run_times": ["r²SCAN relaxation, force constants and local modes, in VASP, in the main cell (217 atoms): 6,148 s on 32 vCPUs (AMD EPYC).", "r²SCAN relaxation and displacements, in VASP, in the small cell (65 atoms): 295 s on 16 vCPUs (AMD EPYC).", "PBEsol relaxation and displacements, in VASP, in the main cell (217 atoms): 1,209 s on 32 vCPUs (AMD EPYC).", "RPBE relaxation and displacements, in VASP, in the main cell (217 atoms): 1,318 s on 32 vCPUs (AMD EPYC).", "r²SCAN single point at another spin, in VASP, in the main cell (217 atoms): 291 s on 32 vCPUs (Intel Xeon)."]}